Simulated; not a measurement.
{"formula": "NiPo2", "space_group": "P-3m1", "property": "orbital make-up of the electronic states", "method": {"name": "r²SCAN+rVV10, with Löwdin's projections of the states", "program": "our DFT code", "known_error": "In our tests on 61 crystals, our DFT code and VASP agreed within 0.05 eV on a centre and 1 point on a share nine times in ten, but another choice of orbitals often changes a share by 10 to 60% of itself, and typically moves a centre by 0.1 eV, or by 0.3 for an early metal's d and 0.7 for a metal's p."}, "notes": ["Our DFT code projects the states on free atoms' orbitals, made orthogonal by Löwdin's method, and our own script averages over energy, so counts and shares are approximate.", "A shell's centre is the mean energy of the middle 80% of its filled states, over all its element's atoms, and its marks are the means around their 10% and 90% points. Its count includes its share of the bonds, so a formally empty shell has one too.", "Energies are from the Fermi level, and states are counted down to −12 eV, or −17 for Po 6p. A shell may have gaps between its marks, so its centre is a mean and needn't be a level. Weight in a distant band can pull a mark far out, and the centre too.", "Densities of states are of both spins, and are converged to about 5%, except beside narrow peaks and in dips. Those at the Fermi level are averaged over about 0.1 eV, so beside a steep edge they take in its tail.", "The rest of the states lies in shells that aren't named, such as most elements' outer s, or in no orbital, as between the atoms. Most metals' empty p shells aren't projected on, so their neighbours' counts and shares take in part of that weight.", "These states are calculated without spin–orbit coupling, which would split Po 6p.", "The remaining notes are on the crystal's structure and ground state.", "Nearly all the compounds of Po from which the hull is built are copies of like elements' compounds, so a missing competing phase is likelier than usual."], "values": {"filled_shells": {"Ni 3d": {"electrons_per_atom": 8.8, "centre_eV": -2.3, "lower_mark_eV": -3.5, "upper_mark_eV": -1.4}, "Po 6p": {"electrons_per_atom": 4.1, "centre_eV": -3.45, "lower_mark_eV": -5.7, "upper_mark_eV": -0.9}}, "states_at_the_fermi_level_per_eV_per_atom": 0.56, "mean_states_per_eV_per_atom_in_ranges_from_the_fermi_level": {"−1.5 to 0 eV": 0.59, "−0.3 to 0 eV": 0.49, "0 to 0.3 eV": 0.62, "0 to 1.5 eV": 0.64}, "shares_at_the_fermi_level_percent": {"Po 6p": 62, "Ni 3d": 31, "the rest": 7}, "states_at_the_fermi_level_per_eV_per_atom_of_its_element": {"Ni 3d": 0.52, "Po 6p": 0.52}}, "structure": {"cell": {"a": 3.962, "c": 5.57}, "sites": [["Ni", "1a", 0, 0, 0], ["Po", "2d", "1/3", "2/3", 0.2455]], "relaxed_in": "r²SCAN+rVV10", "starting_structure": "a guess, made by putting other elements into another crystal's structure, with its cell estimated from like compounds, by learned potentials and a fit to DFT's volumes"}, "ground_state": {"method": "r²SCAN+rVV10", "program": "our DFT code", "energy_above_hull_meV_per_atom": 0, "magnetic_order": "none"}, "notes_on_the_results": {"notes": ["Within 1.5 eV of the Fermi level the density of states, per eV and atom and averaged over about 0.1 eV, is highest (1.21) at the lower end of that range. Within 1.5 eV of the Fermi level it is lowest (0.39) at −0.55 eV."]}, "run_times": {"this_property": ["Our DFT code, r²SCAN+rVV10 single point with density of states (3 atoms, 700 k-points, 4,332-point k-mesh for the density of states): 15 s on 4 vCPUs (AMD EPYC)."]}}